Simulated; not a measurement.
{"reaction": "Ir(CH2CHCH2)(CO)3 + AlCl3 → IrCl(CO)3 + Al(CH2CHCH2)Cl2", "what": "Exchange of ligands in the gas: CH2CHCH2 on Ir changes places with Cl on the Al of AlCl3.", "abbreviations": {"CH2CHCH2": "allyl"}, "about": "One reaction of two uncharged molecules in the gas. The first is a precursor for atomic layer or chemical vapour deposition, a fragment of one or the product of its earlier exchanges, and the other a co-reactant, etchant, by-product or radical that it may meet. Such reactions run where doses overlap, and are only analogues of those on a surface. The reaction was listed by rule, so the same pair may react faster in another way, and its molecules may never have been made. Each is taken as a monomer, though some, such as BH3 and many of Al's, dimerise. Formulas show which atoms are joined, and no multiple bonds.", "method": {"program": "PySCF 2.15.1, in Gaussian basis sets with density fitting. Elements beyond Kr have scalar-relativistic core potentials, and lighter ones no relativity.", "search": "The learned potential OrbMol-v2 searched each molecule's shapes, conformers and spins. It sought the path from random guesses with the bonds half made, and by drawing the free molecules together, and followed each saddle down on both sides. Isomers of one complex are taken to interconvert freely.", "structures": "The lowest few forms of each molecule and the lowest path's saddles were relaxed in ωB97X-D3(BJ), in def2-TZVP with def2-SVP on C and H. So were that path's intermediates, and the reactants' complex and the deepest one where the potential binds them by over 34 kJ/mol, in one whole spin. That functional also gave the harmonic vibrations (by finite differences), the dipoles, the Mayer bond orders and the Hirshfeld charges, whose free atoms are spherical, spin-restricted Hartree–Fock ones.", "energies": "Single points on those structures in def2-TZVPD, with no counterpoise correction. ωB97M-V is the main method, and each molecule has the spin that is lowest in it. Open shells are unrestricted, and so is a singlet saddle, pair's complex or molecule with a partly filled d shell, where ωB97X-D3(BJ) finds that lower. Those states were tested for stability only in that functional, from which the others start. The d⁰ molecules of Cr, Ru and Os were tested too, unless a doubt says otherwise, but are taken as open shells only where all four functionals prefer that by 8 kJ/mol or more, since exact exchange favours it. Other singlet molecules are restricted and untested. r²SCAN has no exact exchange, and usually puts barriers too low. Spin–orbit coupling is left out, but for the levels of free O, OH and halogen atoms, which are from separate first-order PBE0 runs in our DFT code.", "CCSD(T)": "On restricted Hartree–Fock orbitals with a frozen core, in def2-TZVPP, plus MP2's change on going to def2-QZVPP. It isn't extrapolated to a complete basis. Transition metals' outer s and p shells, and the d shells of Ga to Br and In to I, are correlated in these valence bases with no counterpoise correction, which overbinds their saddles and complexes (by up to 26 kJ/mol, or 39%, in a few tests in MP2).", "thermal_terms": "Ideal gases at 1 bar, of rigid rotors with unscaled harmonic vibrations, each in one conformer. The entropy of modes under about 100 cm⁻¹ is damped by Grimme's formula. All the methods share these terms.", "rates": "Transition-state theory from the free reactants over each saddle, with Eckart's tunnelling. That is in series with their meeting, as hard spheres 5 Å across, and with the products' parting, by detailed balance with such a meeting (or for a single product, with its falling apart at kT/h). They're forward rates, in the limit of high pressure, with any complex in a steady state. An error of 10 kJ/mol changes one eightfold at 300 °C. The shared entropies' error can be tenfold too, and isn't in the spread."}, "known_errors": ["Against measurements on small molecules, ωB97M-V missed three of our five marks. Its reaction enthalpies are off by 7 kJ/mol on average (8%) in 27 cases with no transition metal, which passed, and by 20 (24%) in 14 with one, which missed. Its 16 rates of abstraction are off threefold on average, which passed. Its 12 other rates are off twentyfold, and their changes between like cases by 106%, which missed. The worst are its only two of transition metals: Ti(NMe2)4 with NH3 is ten million times too slow, for no known reason, and Fe(CO)4 with H2, which changes spin, 20,000 times too fast. Its 20 activation energies are off by 7 kJ/mol (42%), which missed. In that order CCSD(T), which lacks that Ti case, is off by 6%, 16%, elevenfold, eightfold and 21%. Four more cases have no calculated rate. Nearly all the rates are of silanes and germanes, and none is of Mo, W, Ru, Rh or Ir, nor of an exchange between centres, a silylation, an addition to an oxo or a transfer of O.", "In 47 random cases with a rate, most of them small, a separate search from other random starts gave one over ten times higher in 1 (2%), by 300,000 times, and over ten times lower in 2.", "DFT refines only the potential's lowest saddle for a stage, unless that fails. "], "molecules": {"Ir(CH2CHCH2)(CO)3": {"spin": "singlet", "reacting_bonds": ["Ir–C 2.13 Å, order 0.48; summed over that group's 3 donor atoms, 1.79"], "charges_e": ["Ir +0.07"], "dipole_D": 1.85, "symmetry_number": 1}, "AlCl3": {"spin": "singlet", "reacting_bonds": ["Al–Cl 2.07 Å, order 1.27"], "charges_e": ["Al +0.54"], "dipole_D": 0.0, "symmetry_number": 6}, "IrCl(CO)3": {"spin": "singlet", "reacting_bonds": ["Ir–Cl 2.33 Å, order 0.75"], "charges_e": ["Ir -0.00"], "dipole_D": 2.78, "symmetry_number": 2}, "Al(CH2CHCH2)Cl2": {"spin": "singlet", "reacting_bonds": ["Al–C 1.94 Å, order 1.01; summed over that group's 3 donor atoms, 1.52"], "charges_e": ["Al +0.48"], "dipole_D": 2.8, "symmetry_number": 1}}, "reaction_enthalpy_at_298_K_kJ_mol": {"ωB97M-V": 77.1, "PW6B95-D3(BJ)": 68.9, "PBE0-D3(BJ)": 79.3, "r²SCAN-D4": 81.9, "CCSD(T)": 91.5, "range": "22.6 kJ/mol, 28% of their mean size", "signs": "agree"}, "of_which_zero_point_kJ_mol": -3.6, "reaction_entropy_at_298_K_J_mol_K": 33.6, "ωB97M-V_reaction_free_energy_at_1_bar_kJ_mol": {"100 °C": 64.8, "200 °C": 61.6, "300 °C": 58.5, "400 °C": 55.3}, "paths": [{"whole_spin": "singlet", "tries": 64, "path": "The lowest found. A lower one may exist.", "stages": [{"no_saddle_in_DFT": "On the potential the free products can fall together into the reactants' complex with no barrier. ωB97X-D3(BJ) single points at 19 places on that approach, from +2 to -139 kJ/mol over those molecules in their lowest spins, rise by 6 kJ/mol, so there may be a barrier of up to about that, but a search from their top found no saddle of this reaction."}], "lowest_complexes_found": [{"what": "the reactants' complex", "enthalpy_over_the_free_reactants_at_298_K_kJ_mol": {"ωB97M-V": -111.4, "PW6B95-D3(BJ)": -106.1, "PBE0-D3(BJ)": -100.8, "r²SCAN-D4": -87.1, "range": "24.3 kJ/mol, 24% of their mean size", "signs": "agree"}, "entropy_at_298_K_J_mol_K": -186.3, "parting": ["Ir–C 2.17 Å, order 0.44; summed over that group's 3 donor atoms, 1.78", "Al–Cl 2.13 Å, order 1.11"], "forming": ["Ir–Cl 3.81 Å, order 0.00", "Al–C 2.97 Å, order 0.05"], "other_bonds_between_the_two": ["Ir–Al 2.62 Å, order 0.36"], "charge_on_the_first_reactants_atoms_e": 0.48}]}], "rates": {"no_saddle": "The methods enter only by the reaction's free energy, so their agreement says nothing of the rate's error.", "°C": [100, 200, 300, 400], "log10_rate_constant_cm3_per_molecule_and_s": {"ωB97M-V": [-18.7, -16.4, -14.9, -13.8], "PW6B95-D3(BJ)": [-17.6, -15.5, -14.1, -13.2], "PBE0-D3(BJ)": [-19.0, -16.6, -15.1, -14.0], "r²SCAN-D4": [-19.4, -16.9, -15.3, -14.2], "CCSD(T)": [-20.7, -18.0, -16.2, -14.9], "range": [3.1, 2.5, 2.1, 1.7]}, "ωB97M-V_log10_chance_per_collision": [-9.1, -6.8, -5.3, -4.3], "ωB97M-V_limited_at_300_°C_by": "the products' parting, so this is only a ceiling, and the need to line up can make the real rate far lower"}, "doubts": ["Some of these results are doubtful; see the notes after them."], "notes_on_the_results": {"doubts": ["A stage of the singlet path has no saddle in DFT, and its rate takes that stage to be no bottleneck."]}, "run_times": ["search over shapes, conformers and spins, with the learned potential OrbMol-v2, 4 runs (4 to 15 atoms): 13 to 67 s each on 4 vCPUs (AMD EPYC, Intel Xeon).", "ωB97X-D3(BJ) relaxations and vibrations, and single points in four functionals, in PySCF, 2 runs (11 to 15 atoms): 300 to 1,408 s each on 8 vCPUs (AMD EPYC).", "ωB97X-D3(BJ) relaxations and vibrations, and single points in four functionals, in PySCF (4 atoms): 68 s on 4 vCPUs (AMD EPYC).", "ωB97X-D3(BJ) relaxations and vibrations, and single points in four functionals, in PySCF (8 atoms): 3,676 s on 16 vCPUs (Intel Xeon).", "search for a reaction's path, with the learned potential OrbMol-v2 (19 atoms): 754 s on 16 vCPUs (AMD EPYC).", "ωB97X-D3(BJ) single points along a path, and a saddle search from its top, in PySCF (19 atoms): 7,391 s on 16 vCPUs (AMD EPYC).", "ωB97X-D3(BJ) relaxation of a complex, its vibrations, and single points in four functionals, in PySCF (19 atoms): 3,848 s on 16 vCPUs (AMD EPYC).", "CCSD(T) in a triple-zeta basis, and MP2 in that and a quadruple-zeta one, in PySCF (15 atoms): 4,898 s on 32 vCPUs (AMD EPYC).", "CCSD(T) in a triple-zeta basis, and MP2 in that and a quadruple-zeta one, in PySCF (4 atoms): 81 s on 4 vCPUs (AMD EPYC).", "CCSD(T) in a triple-zeta basis, and MP2 in that and a quadruple-zeta one, in PySCF (8 atoms): 1,254 s on 16 vCPUs (AMD EPYC).", "CCSD(T) in a triple-zeta basis, and MP2 in that and a quadruple-zeta one, in PySCF (11 atoms): 410 s on 8 vCPUs (AMD EPYC)."]}